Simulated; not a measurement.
{"property": "wetting of a surface by a metal: the energies of its first pseudomorphic layers", "metal": "Au", "substrate": "Zn(0001)", "series": ["Whole layers on Zn(0001), by the metal", "Whole layers of Au, by the substrate"], "slab": "The slab was cut from the bulk crystal, and its lowest 2 atoms are held. Its cell has 8 atoms.", "method": "Plane-wave PAW DFT, with a dipole correction, a 18×18 k-mesh and 0.15 eV of Gaussian smearing, from which the energies are extrapolated to none. r²SCAN+rVV10 (cutoff 450 eV) chose the structures. PBEsol (420 eV), rev-vdW-DF2 (420 eV) and RPBE (420 eV) relaxed those again wherever they give a value, with no wider search. Each of these has its own lattice constant, with r²SCAN+rVV10's c/a. In the DFT code each final energy had a search for lower electronic states with collinear spins, which doesn't try every magnetic order. There is no spin–orbit, zero-point or thermal term, and no vibrations were calculated. The free atom is in each method's lowest state, which needn't be the real atom's.", "search": "Each layer has one atom in the face's smallest cell. It was relaxed from each deep hollow of the best stack so far. Each method then relaxed the best again from a shifted start with no symmetry, while the other places may be saddles. The buried layer began as the first, with its atom and the substrate's top one swapped. The face's smallest cell allows nothing with a longer period, such as a slightly denser or looser layer, a dislocation, a ripple, or an alloy or antiferromagnetic order within a layer, any of which could lie lower. The clean face is unreconstructed too, which favours wetting where the real one reconstructs.", "definitions": "A layer's energy is the best stack's with it less the best without it, for each atom, over the unstrained bulk metal. If the first is negative, a whole layer is lower than large islands on this bare surface, so the metal wets it in equilibrium. If it's positive, this pseudomorphic layer alone doesn't wet.", "known_errors": "This method missed our own mark against measurements. In r²SCAN+rVV10 the first layer's sign gave the observed growth in 29 of 35 pairs, and wrongly said 'wets' in 1 and 'does not wet' in 5, while guessing that metals alone are wetted gets 29. Most of the latter misses are cobalt's. Real growth needn't be in equilibrium, and no nitride or carbide was among those pairs. On twelve of their own faces, metals' layers, which should be zero, were within 0.04 eV of it (about 1% of their cohesive energies). The smallest cell can hold a layer that isn't stable. Growing a stack layer by layer can miss a lower one. ", "doubts": ["Some of these results are doubtful; see the notes after them."], "layers'_energies_over_the_bulk_metal_eV": {"layer 1": {"r²SCAN+rVV10": 0.33, "PBEsol": 0.26, "rev-vdW-DF2": 0.24, "RPBE": 0.1}, "layer 2": {"r²SCAN+rVV10": 0.39, "PBEsol": 0.38, "rev-vdW-DF2": 0.33, "RPBE": 0.19}, "layer 3": {"r²SCAN+rVV10": 0.38, "PBEsol": 0.34, "rev-vdW-DF2": 0.32, "RPBE": 0.19}}, "agreement_on_the_sign": {"layer 1": "all 4 methods agree", "layer 2": "all 4 methods agree", "layer 3": "all 4 methods agree"}, "first_layer's_change_of_the_surface_energy_J_per_m2": {"r²SCAN+rVV10": 0.9, "PBEsol": 0.72, "rev-vdW-DF2": 0.64, "RPBE": 0.25}, "first_layer's_binding_against_free_atoms_eV": {"r²SCAN+rVV10": 3.49, "PBEsol": 3.47, "rev-vdW-DF2": 3.13, "RPBE": 2.36}, "first_layer_buried_under_the_substrate's_top_layer_over_lying_on_it_eV": {"r²SCAN+rVV10": -0.02, "PBEsol": -0.02, "rev-vdW-DF2": -0.03, "RPBE": 0.01}, "free_atom's_unpaired_electrons": {"r²SCAN+rVV10": 1.0, "PBEsol": 1.0, "rev-vdW-DF2": 1.0, "RPBE": 1.0}, "bulk_metal_cohesive_energy_eV": {"r²SCAN+rVV10": 3.82, "PBEsol": 3.73, "rev-vdW-DF2": 3.37, "RPBE": 2.46}, "in_r²SCAN+rVV10": {"surface_cell_ang": [[2.594, 0.0], [1.297, 2.247]], "bulk_metal": "fcc, with a = 4.101 Å", "principal_strains_of_the_layers_percent": {"against its own fcc (111)": [-10.5, -10.5]}, "clean_slab": {"work_function_eV": 4.31}, "with 1 layer": {"neighbours_beneath_from_the_first_layer_up": ["1 Zn at 2.82 Å, and straight above Zn at a depth of 2.82 Å"], "bader_charges_from_the_first_layer_up_e": [-0.09], "Hirshfeld_moments_from_the_first_layer_up_muB": [0.0], "top_layer's_d_band_centre_within_-10_to_8_eV_of_the_Fermi_level_eV": -4.46, "work_function_eV": 4.94, "atoms_ang": ["Zn 0.000 0.000 2.000", "Zn 2.594 1.498 4.440", "Zn 0.000 0.000 6.842", "Zn 2.594 1.497 9.278", "Zn 0.000 -0.001 11.742", "Zn 2.594 1.497 14.199", "Zn 0.000 -0.002 16.636", "Zn 2.594 1.496 19.089", "Au 6.486 3.740 21.909"]}, "with 2 layers": {"neighbours_beneath_from_the_first_layer_up": ["1 Zn at 2.77 Å, and straight above Zn at a depth of 2.77 Å", "2 Au at 3.33 Å and 1 Au at 3.70 Å"], "bader_charges_from_the_first_layer_up_e": [-0.08, -0.02], "Hirshfeld_moments_from_the_first_layer_up_muB": [0.0, 0.0], "top_layer's_d_band_centre_within_-10_to_8_eV_of_the_Fermi_level_eV": -4.06, "work_function_eV": 5.37, "atoms_ang": ["Zn 0.000 0.000 2.000", "Zn 2.594 1.498 4.440", "Zn 0.000 0.002 6.842", "Zn 2.594 1.502 9.273", "Zn 0.000 0.005 11.730", "Zn 2.594 1.505 14.184", "Zn 0.000 0.008 16.631", "Zn 2.594 1.506 19.081", "Au 6.486 3.756 21.854", "Au 7.783 3.928 24.912"]}, "with 3 layers": {"neighbours_beneath_from_the_first_layer_up": ["1 Zn at 2.77 Å, and straight above Zn at a depth of 2.77 Å", "2 Au at 3.23 Å and 1 Au at 3.65 Å", "2 Au at 3.30 Å, 1 Au at 3.70 Å and 1 Au at 3.84 Å"], "top_layer's_other_places_over_this_one_eV": {"1 Au at 3.23 Å and 2 Au at 3.48 Å": 0.0}, "bader_charges_from_the_first_layer_up_e": [-0.08, -0.01, 0.0], "Hirshfeld_moments_from_the_first_layer_up_muB": [0.0, 0.0, 0.0], "top_layer's_d_band_centre_within_-10_to_8_eV_of_the_Fermi_level_eV": -4.09, "work_function_eV": 5.34, "atoms_ang": ["Zn 0.000 0.000 2.000", "Zn 2.594 1.498 4.440", "Zn 0.000 0.002 6.845", "Zn 2.594 1.501 9.277", "Zn 0.000 0.004 11.729", "Zn 2.594 1.502 14.177", "Zn 0.000 0.004 16.624", "Zn 2.594 1.500 19.074", "Au 6.486 3.718 21.841", "Au 7.783 3.598 24.802", "Au 10.378 5.732 27.830"]}, "with the buried layer": {"top_atoms_ang": ["Zn 2.594 1.498 14.200", "Zn 0.000 0.000 16.635", "Au 2.594 1.498 19.221", "Zn 3.892 2.246 21.834"]}}, "notes_on_the_results": {"doubts": ["The program questioned the state or energy of the stack of 3 in RPBE (density_in_vacuum).", "With the stack of 2, a layer moved from r²SCAN+rVV10's structure by 1.6 Å in rev-vdW-DF2 and 2.7 Å in RPBE, so that energy is of another structure, which also affects any that is counted from it.", "With the stack of 3, a layer moved from r²SCAN+rVV10's structure by 2.3 Å in PBEsol, 1.2 Å in rev-vdW-DF2 and 2.7 Å in RPBE, so that energy is of another structure, which also affects any that is counted from it."]}, "run_times": ["r²SCAN+rVV10 relaxation of a bulk metal in the DFT code, 2 runs (1 to 2 atoms): 8 to 10 s each on 8 vCPUs (AMD EPYC).", "r²SCAN+rVV10 relaxation of a clean slab (8 atoms): 36 s on 16 vCPUs (AMD EPYC).", "r²SCAN+rVV10 relaxation of whole layers, with the search for lower states, in the DFT code, 13 runs (9 to 11 atoms): 112 to 596 s each on 8 vCPUs (AMD EPYC).", "r²SCAN+rVV10 relaxation of whole layers from a shifted start, with no symmetry, in the DFT code, 4 runs (9 to 11 atoms): 27 to 59 s each on 8 vCPUs (AMD EPYC).", "PBEsol relaxation of a bulk metal in the DFT code, 2 runs (1 to 2 atoms): 7 to 8 s each on 8 vCPUs (AMD EPYC).", "PBEsol relaxation of a clean slab (8 atoms): 5 s on 16 vCPUs (AMD EPYC).", "PBEsol relaxation of whole layers, with the search for lower states, in the DFT code, 5 runs (9 to 11 atoms): 59 to 148 s each on 8 vCPUs (AMD EPYC).", "PBEsol relaxation of whole layers from a shifted start, with no symmetry, in the DFT code, 4 runs (9 to 11 atoms): 24 to 119 s each on 8 vCPUs (AMD EPYC).", "rev-vdW-DF2 relaxation of a bulk metal in the DFT code, 2 runs (1 to 2 atoms): 7 to 12 s each on 8 vCPUs (AMD EPYC).", "rev-vdW-DF2 relaxation of a clean slab (8 atoms): 7 s on 16 vCPUs (AMD EPYC).", "rev-vdW-DF2 relaxation of whole layers, with the search for lower states, in the DFT code, 4 runs (9 to 11 atoms): 105 to 287 s each on 8 vCPUs (AMD EPYC).", "rev-vdW-DF2 relaxation of whole layers from a shifted start, with no symmetry, in the DFT code, 4 runs (9 to 11 atoms): 21 to 112 s each on 8 vCPUs (AMD EPYC).", "RPBE relaxation of a bulk metal in the DFT code, 2 runs (1 to 2 atoms): 7 to 8 s each on 8 vCPUs (AMD EPYC).", "RPBE relaxation of a clean slab (8 atoms): 8 s on 16 vCPUs (AMD EPYC).", "RPBE relaxation of whole layers, with the search for lower states, in the DFT code, 4 runs (9 to 11 atoms): 76 to 336 s each on 8 vCPUs (AMD EPYC).", "RPBE relaxation of whole layers from a shifted start, with no symmetry, in the DFT code, 4 runs (9 to 11 atoms): 27 to 45 s each on 8 vCPUs (AMD EPYC).", "r²SCAN+rVV10 single point of a clean slab, with the search for lower states, in the DFT code (8 atoms): 42 s on 16 vCPUs (AMD EPYC).", "r²SCAN+rVV10 states of a free atom in the DFT code (1 atoms): 21 s on 8 vCPUs (AMD EPYC).", "PBEsol single point of a clean slab, with the search for lower states, in the DFT code (8 atoms): 35 s on 16 vCPUs (AMD EPYC).", "PBEsol states of a free atom in the DFT code (1 atoms): 10 s on 8 vCPUs (AMD EPYC).", "rev-vdW-DF2 single point of a clean slab, with the search for lower states, in the DFT code (8 atoms): 24 s on 16 vCPUs (AMD EPYC).", "rev-vdW-DF2 states of a free atom in the DFT code (1 atoms): 17 s on 8 vCPUs (AMD EPYC).", "RPBE single point of a clean slab, with the search for lower states, in the DFT code (8 atoms): 24 s on 16 vCPUs (AMD EPYC).", "RPBE states of a free atom in the DFT code (1 atoms): 9 s on 8 vCPUs (AMD EPYC)."]}